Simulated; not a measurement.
{"formula": "La3MgAg4", "space_group": "P4/mmm", "property": "Bader charges", "method": {"name": "r²SCAN, with Bader's analysis of the density", "program": "our DFT code", "known_error": "In our tests on over 100 crystals, our DFT code's and VASP's mean charges of an element differed by 0.01 e in the median, and by about 0.3 e at most, in perchlorates, where our DFT code's match a calculation with all the electrons."}, "notes": ["Sites are numbered by element in the order of the structure's list, and are given only where an element's atoms differ by 0.05 e or more.", "A Bader charge is not an oxidation state: in a salt it's usually smaller, and in an alloy it also counts how the atoms share the space.", "Our own script averages the atoms' charges, and gives any maximum of the density on a bond between two like atoms of a non-metal or metalloid to those atoms.", "Electrons between the atoms, as in an electride, count as an atom's unless the density has a maximum there."], "values": {"mean_charges_e": {"La": 1.3, "Mg": 1.35, "Ag": -1.31}, "charges_of_unlike_sites_e": {"La1": 1.32, "La2": 1.34, "La3": 1.24}, "mean_basin_volumes_Å3": {"Mg": 9.4, "La": 24.1, "Ag": 30.6}}, "structure": {"cell": {"a": 5.221, "c": 7.497}, "sites": [["Mg", "1a", 0, 0, 0], ["La", "1b", 0, 0, 0.5], ["La", "1c", 0.5, 0.5, 0], ["La", "1d", 0.5, 0.5, 0.5], ["Ag", "4i", 0, 0.5, 0.2324]], "relaxed_in": "r²SCAN", "starting_structure": "a guess, made by putting other elements into a known structure and scaling its cell"}, "ground_state": {"method": "r²SCAN", "program": "our DFT code", "energy_above_hull_meV_per_atom": 59, "magnetic_order": "none"}, "run_times": {"this_property": ["Our DFT code, r²SCAN single point with Bader charges (8 atoms, 490 k-points, spin-polarised): 2.5 min on 4 vCPUs (AMD EPYC)."]}}